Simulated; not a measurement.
{"formula": "Ta3Mn3C", "space_group": "I4_1md", "property": "magnetic ground state among collinear orders", "method": {"name": "r²SCAN", "program": "dft", "known_error": "On metals of V to Ni other than oxides and halides in our tests, it told rightly whether a magnet has a net moment or is an antiferromagnet in 82 of 96, made strong magnets' net moments 14% too large on average, and gave moments to 13 of 22 that have no magnetic order. Its competing phases and elements may have used any of our builds. Put on one zero, their energies agreed within 0.13 meV per atom in nine of ten, but about one magnetic run in fifty ended in another state."}, "notes": ["The moments are spins alone, and a site's is that within a sphere whose radius is about 0.4 of its atom's shortest bond.", "A label such as Ta3 counts that element's sites, in the structure's order.", "The values with spin–orbit coupling rest on a further run, with no atom moved and the spins started along c. All the others leave it out.", "The polarisation is averaged over about 0.1 eV.", "Moments that are too large can reverse the polarisation's sign, as they do in iron.", "In our tests r²SCAN made most magnetic metals' net moments too large, a few by over half. A weak moment can be several times too large, and even a large one may not be real.", "r²SCAN's large moments on Mn made several metals' volumes over 5% too large in our tests."], "caution": "Some of these results are doubtful; see the notes after them.", "structure": {"cell": {"a": 8.214, "c": 11.606}, "sites": [["Ta", "4a", 0, 0, 0], ["Ta", "4a", 0, 0, 0.3807], ["Ta", "16c", 0.1865, 0.1884, 0.1801], ["Mn", "8b", 0, 0.1675, 0.5961], ["Mn", "8b", 0, 0.2388, 0.8114], ["Mn", "8b", 0, 0.3414, 0.0049], ["C", "8b", 0, 0.2466, 0.3063]], "relaxed_in": "r²SCAN", "starting_structure": "a guess, made by putting other elements into a known structure and scaling its cell"}, "values": {"magnetic_order": "ferrimagnetic", "kind_of_order_is_decided_in_this_method": true, "net_moment_μB_per_formula_unit": 2.23, "magnetisation_T": 0.27, "site_moments_μB": {"Ta3": -0.1, "Ta1": -0.08, "Ta2": -0.2, "Mn2": 2.88, "Mn3": -2.95, "Mn1": 3.19}, "spin_polarisation_at_fermi_level_percent": 8, "with_spin_orbit": {"sizes_of_spin_moments_μB": {"Ta": {"from": 0.08, "to": 0.2}, "Mn": {"from": 2.88, "to": 3.19}}, "net_spin_moment_μB_per_formula_unit": 2.27}, "without_it_on_the_same_k_points": {"sizes_of_spin_moments_μB": {"Ta": {"from": 0.08, "to": 0.2}, "Mn": {"from": 2.88, "to": 3.19}}, "net_spin_moment_μB_per_formula_unit": 2.24}, "list_of_orders": [{"order": "spins opposed in 2/3 of the Mn–Mn pairs at 2.50 Å, 2/3 at 2.66 Å and 2/3 at 4.23 Å", "energy_meV_per_magnetic_atom": -110}, {"order": "the ground state's order (spins opposed in half of the Mn–Mn pairs at 2.50 Å, 2/3 at 2.66 Å and 1/3 at 4.23 Å)", "energy_meV_per_magnetic_atom": -105}, {"order": "spins opposed in 2/3 of the Mn–Mn pairs at 2.50 Å, 2/3 at 2.66 Å and 1/3 at 4.23 Å", "energy_meV_per_magnetic_atom": -97}, {"order": "spins opposed in half of the Mn–Mn pairs at 2.50 Å, none at 2.66 Å and all at 4.23 Å", "energy_meV_per_magnetic_atom": -78}, {"order": "spins opposed in all of the Mn–Mn pairs at 2.50 Å, none at 2.66 Å and none at 4.23 Å", "energy_meV_per_magnetic_atom": -29}, {"order": "parallel spins", "energy_meV_per_magnetic_atom": 0}]}, "ground_state": {"method": "r²SCAN", "program": "dft", "energy_above_hull_meV_per_atom": 20}, "notes_on_the_results": {"notes": ["By their coarse meshes of k-points, the list's energies can be several meV off.", "The crystal's relaxation began in space group Fd-3m with 28 atoms in the primitive cell, and didn't keep that symmetry.", "Spins are opposed in all of the Mn2–Mn3 pairs at 2.40 Å and in all at 2.44 Å.", "This is the lowest state found from 47 collinear starts. The list's distances and energies, per Mn, are from rougher runs with fewer k-points, on one structure from earlier in the search, far from the final one. With the two compared states relaxed and with the full k-points, this state lies 77 meV per Mn below parallel spins. The order that is lowest in the list ends 24 meV per Mn above this one. The list leaves out further states, from −46 up."]}}